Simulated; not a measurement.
{"formula": "Ti2Ag3", "space_group": "P4/nmm", "property": "plasma frequency and Fermi velocity", "method": {"name": "r²SCAN", "program": "The DFT code and BoltzTraP2 26.3.1", "known_error": "In our tests on 28 metals, its plasma frequencies missed the measured ones by 13% in the median and were mostly too high, most of all in the magnets Fe and FeSn, at 1.7 and 2.6 times the measured."}, "notes": ["BoltzTraP2 interpolated the bands from 128 irreducible k-points. The sums over the Fermi surface are at 300 K, without spin–orbit coupling. The plasma frequency is Drude's, unscreened. All electrons are taken to have one mean free path λ, which isn't calculated. Correlations that make electrons heavier are left out.", "These are the figures of the magnetic order that is given, and can change much with that order.", "The remaining notes are on the crystal's structure and ground state.", "r²SCAN can give a metal moments that are too large, or that the real one lacks, and can choose the wrong order."], "structure": {"origin_choice": 2, "cell": {"a": 3.337, "c": 15.177}, "sites": [["Ti", "2c", 0.25, 0.25, 0.0523], ["Ti", "2c", 0.25, 0.25, 0.6489], ["Ag", "2c", 0.25, 0.25, 0.253], ["Ag", "2c", 0.25, 0.25, 0.4503], ["Ag", "2c", 0.25, 0.25, 0.8481]], "relaxed_in": "r²SCAN", "starting_structure": "a guess, made by putting other elements into another crystal's structure, and relaxing or resizing it with learned potentials"}, "values": {"plasma_frequency_eV": 2.92, "rms_fermi_velocity_1e5_m_per_s": 3.69, "resistivity_times_mean_free_path_1e-16_ohm_m2": 21.6, "lowest_plasma_frequency_eV": 1.78, "highest_plasma_frequency_eV": 3.34, "resistivity_times_mean_free_path_along_best_axis_1e-16_ohm_m2": 16.4, "resistivity_times_mean_free_path_along_worst_axis_1e-16_ohm_m2": 57.2}, "ground_state": {"method": "r²SCAN", "program": "dft", "energy_above_hull_meV_per_atom": 64, "magnetic_order": "antiferromagnetic"}, "notes_on_the_results": {"notes": ["The plasma frequency is 3.34 eV in the ab plane and 1.78 along c, with a root mean square of 2.92. On their own k-mesh, these sums have 0.40 states per eV and atom at the Fermi level.", "The resistivity times λ is 16.4 × 10⁻¹⁶ Ω m² in the ab plane and 57.2 along c, with a harmonic mean of 21.6."]}, "run_times": {"this_property": ["r²SCAN single point with band energies, 3 runs (10 atoms, 512 k-points, spin-polarised): from 26 s (bands at 128 k-points) to 39 s (bands at 320 k-points) on 16 vCPUs (AMD EPYC), summing to 92 s.", "BoltzTraP2, band interpolation and Boltzmann transport, 2 runs (10 atoms, 16 bands): 4 s (57 irreducible k-points) and 4 s (128 irreducible k-points) on 4 vCPUs (Intel Xeon).", "Together these used 25 vCPU-minutes."]}}